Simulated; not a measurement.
{"material": "Pnma TiSi(210) on Pna2₁ BeSiN₂(010)", "family": "metals on semiconductors and insulators", "design": {"substrate": "BeSiN2", "film": "TiSi", "fit": 1}, "method": "One abrupt interface between two stoichiometric slabs in vacuum, at 0 K, with the film strained to the substrate. Indices are on the axes of each space group's standard setting. Each crystal was relaxed beforehand in r²SCAN+rVV10 in VASP. The learned potential PET-MAD ranked its faces and endings, and with D3 chose the arrangement, and but for magnetic metals and some other magnets set the film's thinning and inner displacements and each slab's far face, which DFT holds as they are. r²SCAN+rVV10 in our DFT code (PAW, 480 eV, dipole correction) relaxed up to 6 Å on each side of the interface, and the same atoms of each slab alone, for up to three pairs of endings. The values are those of the pair with the highest work of separation less the cost of its two cuts, which is the potential's less what the bare slabs gain in DFT. Band edges are those of the unstrained bulk crystals in HSE06, plus any spin–orbit shift from r²SCAN in VASP, lined up by the atoms' potentials in each slab's middle, and followed to the interface along any field there.", "check_against_measurements": {"summary": "The barriers were compared with published measurements on 249 pairs, whatever face was measured and with a pair's two barriers related by its measured gap, and were 0.45 eV off for electrons and 0.53 for holes (root mean square), with the largest misses on wide gaps. Their differences between two substrates under one metal beat predicting none, though for electrons only narrowly without the gaps of over 5 eV, but those between two metals on one substrate didn't: they were 0.44 eV off against 0.38, though 70% of those measured at 0.2 eV or more had the right sign. The works were compared with those of 62 pairs, mostly from liquid drops on ceramics or glass and then raised by 28% (the median by which the solid metals' calculated surface energies exceed their liquids' measured surface tensions), and were 0.76 J/m² too high on average, most of all on nitrides, SiC and diamond, and their differences were worse than predicting none (1.04 against 0.54 J/m²). The dipole is unchecked. Where two metals' barriers were calculated to differ by 0.65 eV or more, the measured difference was typically a third of that, so a ranking of metals is the calculation's, and may not hold in real contacts. The 25 electron barriers that were calculated at 0.6 eV or less, with 1.5 eV or more for holes, were 0.5 eV too low on average. About a fifth of the library was added after this comparison: most of its magnets, ordered alloys and semimetals, every crystal of over 24 atoms, and those with Pr, Nd or a noble gas. Eleven electron barriers with those metals, seven of them Cr's, were then 0.77 eV off, or 0.43 without Cr on BN, which was 2.2 eV too low. Three more were stopped unfinished.", "properties": {"electron barrier": {"bar": "missed, with an error in a change of substrate of 0.63 eV, against a bar of 0.40 and 1.31 for predicting no change", "least_change_taken_as_resolved": "0.65 eV"}, "hole barrier": {"bar": "missed, with an error in a change of substrate of 0.80 eV, against a bar of 0.40 and 1.71 for predicting no change", "least_change_taken_as_resolved": "0.8 eV"}}, "failed": {"a barrier's change between two metals on one substrate": "an error of 0.44 eV, against a bar of 0.40 and 0.38 for predicting no change", "work of separation": "an error in a change of 1.04 J/m², against a bar of 0.45 and 0.54 for predicting no change"}}, "known_limit": "Against measurements of liquid metals on crystals with a gap, this method's works of separation did worse than predicting no change. They are those of ideal, clean faces, and can be many times the measured ones, above all on diamond, SiC and nitrides.", "warnings": ["Nothing tests how far the two crystals would react in time, or whether this interface could be grown. Other faces, endings or oxygen contents can give very different values."], "substrate": {"formula": "BeSiN2", "space_group": "Pna2_1", "lattice_lengths_A": [4.969, 5.739, 4.672], "face": "(010)", "cells_in_the_ending": 1, "outer_planes_before_relaxing": "BeSiN₂, BeSiN₂ at 1.5 Å, BeSiN₂ at 2.9 Å", "on_the_relaxed_bare_face": "each element's outermost atom lies at a depth of 0.0 Å for N, 0.2 Å for Be and 0.2 Å for Si", "hse06_gap_eV": 6.5, "r2scan_rvv10_gap_without_spin_orbit_coupling_eV": 5.76, "spin_orbit_coupling_included": false, "bare_ionisation_energy_eV": 7.65, "bare_electron_affinity_eV": 1.14}, "film": {"formula": "TiSi", "space_group": "Pnma", "lattice_lengths_A": [6.5, 3.627, 4.988], "face": "(210)", "cells_in_the_ending": 1, "outer_planes_before_relaxing": "Ti₂Si₂, Ti₂Si₂ at 0.7 Å, Ti₂Si₂ at 2.5 Å", "on_the_relaxed_bare_face": "each element's outermost atom lies at a depth of 0.0 Å for Si and 0.5 Å for Ti", "note": "The lattice lengths are the unstrained crystal's, and the bare levels the strained film's.", "bare_work_function_eV": 4.51}, "fit": "1 cell of TiSi(210) on 2 of BeSiN₂(010), with [001] along [100], in 46.4 Å² and 136 atoms; the film is strained by −0.4% and −4.1% in the plane and +0.7% along its normal", "values": {"electron_barrier_eV": 3.45, "hole_barrier_eV": 3.05, "work_of_separation_J_per_m2": 1.98, "shortest_distance_across_A": 2.02, "interface_dipole_eV": -0.08}, "standard_errors": {"work_of_separation_J_per_m2": 0.11, "electron_barrier_eV": 0.03, "hole_barrier_eV": 0.03, "interface_dipole_eV": 0.07, "shortest_distance_across_A": 0.01}, "definitions": {"electron_barrier_eV": "The substrate's conduction edge less the Fermi level.", "hole_barrier_eV": "The Fermi level less the substrate's valence edge.", "work_of_separation_J_per_m2": "The energy to part the interface into two relaxed slabs, with the film still strained.", "shortest_distance_across_A": "The shortest distance between an atom of the substrate and one of the film.", "interface_dipole_eV": "How far joining raises the film's levels against the substrate's, from where a common vacuum level puts them.", "standard_errors": "Rough allowances for tied endings, a field in a slab, charge in r²SCAN's bands or a semimetal's gap on the k-mesh. They aren't statistical, and leave out the method's own error."}, "search": ["the learned potential PET-MAD, with D3's dispersion, relaxed 32 placings of 2 pairs of endings, and has a work of separation of 2.26 J/m² for this one", "BeSiN₂ ends, before relaxing and in one cell of its face, in BeSiN₂, BeSiN₂ at 1.5 Å, BeSiN₂ at 2.9 Å", "TiSi ends, before relaxing and in one cell of its face, in Ti₂Si₂, Ti₂Si₂ at 0.7 Å, Ti₂Si₂ at 2.5 Å"], "other_endings": ["in the same DFT with BeSiN₂ ending in another arrangement of the same planes, which ranks 0.17 J/m² behind: electron barrier 3.51 eV, hole barrier 3.00 eV, dipole −0.23 eV and work of separation 1.77 J/m², with a bare ionisation energy of 7.73 eV for BeSiN₂ and Ti–N nearest across (its joined cell's furthest atom, of Si, moved 0.30 Å)", "another pair of endings ties with the first, in this ranking or in the potential's alone, so its values could have come first"], "bonding": "shortest distance across 2.02 Å (Ti–N, the film's atom first); contacts within 1.17 times their covalent radii and 0.7 Å of both atoms' shortest: Ti–N 6.5 per nm² at 2.02–2.53 Å, Si–Si 4.3 per nm² at 2.28–2.34 Å, Ti–Si 4.3 per nm² at 2.69–2.98 Å", "structure": {"cell_A": [[0.0, 4.969, 0.0], [-9.344, 0.0, 0.0], [0.0, 0.0, 43.2]], "symbols": "N Si Be N N Be Si N N Si Be N N Be Si N N Si Be N N Be Si N N Si Be N N Be Si N N Si Be N N Be Si N N Si Be N N Be Si N N Si Be N N Be Si N N Si Be N N Be Si N N Si Be N N Be Si N N Si Be N N Be Si N N Si Be N N Be Si N N Si Be N N Be Si N Si Si Ti Ti Ti Ti Si Si Si Si Ti Ti Ti Ti Si Si Si Si Ti Ti Ti Ti Si Si Si Si Ti Ti Ti Ti Si Si Si Si Ti Ti Ti Ti Si Si", "substrate_atoms": 96, "positions_from_the_learned_potential_A": [[-4.09, 2.9, 7.48], [-2.49, 3.06, 7.71], [-4.77, 4.34, 7.7], [-1.7, 4.52, 7.55], [-1.75, 2.04, 8.87], [-4.67, 2.04, 8.82], [-2.33, 0.42, 8.89], [-4.08, 0.37, 8.92], [-1.75, 4.59, 10.34], [-4.67, 4.54, 10.36], [-2.34, 2.91, 10.39], [-4.1, 2.9, 10.37], [-4.11, 0.42, 11.76], [-2.33, 0.41, 11.78], [-4.67, 2.06, 11.78], [-1.75, 2.09, 11.8], [-4.08, 2.88, 13.2], [-2.33, 2.91, 13.21], [-4.67, 4.56, 13.21], [-1.77, 4.55, 13.23], [-1.77, 2.06, 14.63], [-4.67, 2.07, 14.65], [-2.33, 0.42, 14.65], [-4.08, 0.39, 14.66], [-1.75, 4.58, 16.07], [-4.67, 4.55, 16.08], [-2.33, 2.89, 16.08], [-4.11, 2.91, 16.1], [-4.11, 0.42, 17.5], [-2.33, 0.41, 17.52], [-4.67, 2.06, 17.52], [-1.75, 2.09, 17.53], [-4.08, 2.89, 18.93], [-2.34, 2.92, 18.93], [-4.67, 4.56, 18.94], [-1.77, 4.55, 18.96], [-1.77, 2.08, 20.35], [-4.68, 2.09, 20.36], [-2.34, 0.45, 20.35], [-4.08, 0.42, 20.4], [-1.74, 4.61, 21.79], [-4.66, 4.59, 21.84], [-2.35, 2.95, 21.79], [-4.1, 2.96, 21.83], [-4.0, 0.52, 23.19], [-2.38, 0.65, 23.01], [-4.72, 2.07, 23.17], [-1.74, 2.16, 23.16], [-8.76, 2.9, 7.48], [-7.16, 3.06, 7.71], [-0.1, 4.34, 7.7], [-6.37, 4.52, 7.55], [-6.42, 2.04, 8.87], [-9.34, 2.04, 8.82], [-7.0, 0.42, 8.89], [-8.75, 0.37, 8.92], [-6.42, 4.59, 10.34], [-9.34, 4.54, 10.36], [-7.01, 2.91, 10.39], [-8.78, 2.9, 10.37], [-8.78, 0.42, 11.76], [-7.01, 0.41, 11.78], [-9.34, 2.06, 11.78], [-6.42, 2.09, 11.8], [-8.75, 2.88, 13.2], [-7.01, 2.91, 13.21], [-9.34, 4.56, 13.21], [-6.44, 4.55, 13.23], [-6.44, 2.06, 14.63], [-9.34, 2.07, 14.65], [-7.01, 0.42, 14.65], [-8.75, 0.39, 14.66], [-6.42, 4.58, 16.07], [-9.34, 4.55, 16.08], [-7.01, 2.89, 16.08], [-8.78, 2.91, 16.1], [-8.78, 0.42, 17.5], [-7.01, 0.41, 17.52], [-9.34, 2.06, 17.52], [-6.42, 2.09, 17.53], [-8.75, 2.87, 18.94], [-7.01, 2.9, 18.94], [-9.34, 4.56, 18.93], [-6.44, 4.54, 18.96], [-6.44, 2.06, 20.36], [-0.0, 2.06, 20.35], [-7.0, 0.42, 20.36], [-8.75, 0.37, 20.39], [-6.41, 4.56, 21.8], [-9.34, 4.51, 21.8], [-7.01, 2.88, 21.82], [-8.76, 2.88, 21.83], [-8.74, 0.36, 23.19], [-7.1, 0.5, 23.03], [-0.04, 1.98, 23.16], [-6.43, 1.99, 23.2], [-2.27, 0.67, 35.72], [-6.95, 4.61, 35.72], [-0.02, 4.48, 35.23], [-4.69, 0.8, 35.23], [-2.75, 3.25, 34.81], [-7.42, 2.02, 34.81], [-0.56, 2.05, 34.97], [-5.23, 3.23, 34.97], [-9.05, 0.74, 33.09], [-4.38, 4.54, 33.09], [-6.84, 4.53, 33.0], [-2.17, 0.75, 33.0], [-0.25, 3.27, 32.49], [-4.92, 2.0, 32.49], [-7.37, 2.15, 32.3], [-2.7, 3.13, 32.3], [-6.5, 0.68, 30.68], [-1.82, 4.6, 30.69], [-4.29, 4.51, 30.54], [-8.96, 0.76, 30.53], [-7.03, 3.25, 30.04], [-2.36, 2.03, 30.04], [-4.82, 2.1, 29.92], [-0.14, 3.18, 29.95], [-3.95, 0.66, 28.24], [-8.63, 4.59, 28.25], [-1.74, 4.47, 28.14], [-6.41, 0.78, 28.11], [-4.5, 3.22, 27.66], [-9.18, 2.01, 27.75], [-2.28, 2.06, 27.42], [-6.95, 3.22, 27.46], [-1.37, 0.56, 25.77], [-6.02, 4.62, 25.72], [-8.45, 4.67, 25.6], [-3.8, 0.71, 25.62], [-1.8, 3.04, 25.03], [-6.48, 2.08, 25.18], [-8.87, 2.24, 25.36], [-4.22, 3.2, 25.16]], "relaxed_positions_A": [[-4.09, 2.9, 7.48], [-2.49, 3.06, 7.71], [-4.77, 4.34, 7.7], [-1.7, 4.52, 7.55], [-1.75, 2.04, 8.87], [-4.67, 2.04, 8.82], [-2.33, 0.42, 8.89], [-4.08, 0.37, 8.92], [-1.75, 4.59, 10.34], [-4.67, 4.54, 10.36], [-2.34, 2.91, 10.39], [-4.1, 2.9, 10.37], [-4.11, 0.42, 11.76], [-2.33, 0.41, 11.78], [-4.67, 2.06, 11.78], [-1.75, 2.09, 11.8], [-4.08, 2.88, 13.2], [-2.33, 2.91, 13.21], [-4.67, 4.56, 13.21], [-1.77, 4.55, 13.23], [-1.77, 2.06, 14.63], [-4.67, 2.07, 14.65], [-2.33, 0.42, 14.65], [-4.08, 0.39, 14.66], [-1.75, 4.58, 16.07], [-4.67, 4.55, 16.08], [-2.33, 2.89, 16.08], [-4.11, 2.91, 16.1], [-4.11, 0.42, 17.5], [-2.33, 0.41, 17.52], [-4.67, 2.06, 17.52], [-1.75, 2.09, 17.53], [-4.08, 2.89, 18.93], [-2.34, 2.92, 18.95], [-4.67, 4.56, 18.96], [-1.77, 4.56, 18.96], [-1.77, 2.08, 20.36], [-4.68, 2.09, 20.39], [-2.34, 0.45, 20.37], [-4.09, 0.42, 20.4], [-1.75, 4.62, 21.8], [-4.65, 4.6, 21.86], [-2.36, 2.96, 21.84], [-4.11, 2.97, 21.85], [-4.0, 0.54, 23.19], [-2.38, 0.66, 23.05], [-4.72, 2.09, 23.22], [-1.74, 2.18, 23.2], [-8.76, 2.9, 7.48], [-7.16, 3.06, 7.71], [-0.1, 4.34, 7.7], [-6.37, 4.52, 7.55], [-6.42, 2.04, 8.87], [-9.34, 2.04, 8.82], [-7.0, 0.42, 8.89], [-8.75, 0.37, 8.92], [-6.42, 4.59, 10.34], [-9.34, 4.54, 10.36], [-7.01, 2.91, 10.39], [-8.78, 2.9, 10.37], [-8.78, 0.42, 11.76], [-7.01, 0.41, 11.78], [-9.34, 2.06, 11.78], [-6.42, 2.09, 11.8], [-8.75, 2.88, 13.2], [-7.01, 2.91, 13.21], [-9.34, 4.56, 13.21], [-6.44, 4.55, 13.23], [-6.44, 2.06, 14.63], [-9.34, 2.07, 14.65], [-7.01, 0.42, 14.65], [-8.75, 0.39, 14.66], [-6.42, 4.58, 16.07], [-9.34, 4.55, 16.08], [-7.01, 2.89, 16.08], [-8.78, 2.91, 16.1], [-8.78, 0.42, 17.5], [-7.01, 0.41, 17.52], [-9.34, 2.06, 17.52], [-6.42, 2.09, 17.53], [-8.75, 2.87, 18.94], [-7.01, 2.9, 18.96], [-9.34, 4.55, 18.95], [-6.44, 4.54, 18.97], [-6.44, 2.06, 20.37], [0.0, 2.05, 20.38], [-7.0, 0.41, 20.38], [-8.75, 0.37, 20.38], [-6.41, 4.56, 21.82], [-9.35, 4.5, 21.8], [-7.01, 2.88, 21.86], [-8.76, 2.88, 21.84], [-8.74, 0.36, 23.17], [-7.11, 0.49, 23.06], [-0.04, 1.97, 23.2], [-6.44, 1.99, 23.23], [-2.27, 0.66, 35.84], [-6.95, 4.6, 35.84], [-0.02, 4.47, 35.35], [-4.69, 0.79, 35.35], [-2.75, 3.24, 34.94], [-7.42, 2.02, 34.94], [-0.56, 2.04, 35.09], [-5.23, 3.22, 35.09], [-9.05, 0.73, 33.21], [-4.37, 4.53, 33.21], [-6.84, 4.52, 33.13], [-2.17, 0.74, 33.13], [-0.24, 3.26, 32.61], [-4.92, 2.0, 32.61], [-7.37, 2.14, 32.43], [-2.7, 3.12, 32.43], [-6.5, 0.67, 30.81], [-1.82, 4.59, 30.81], [-4.29, 4.5, 30.66], [-8.96, 0.75, 30.66], [-7.03, 3.24, 30.17], [-2.36, 2.02, 30.17], [-4.82, 2.09, 30.01], [-0.15, 3.16, 30.05], [-3.93, 0.65, 28.35], [-8.59, 4.58, 28.39], [-1.72, 4.47, 28.23], [-6.39, 0.78, 28.22], [-4.44, 3.22, 27.74], [-9.11, 2.01, 27.84], [-2.23, 2.05, 27.54], [-6.9, 3.21, 27.58], [-1.35, 0.56, 25.85], [-6.02, 4.6, 25.79], [-8.45, 4.59, 25.8], [-3.79, 0.74, 25.71], [-1.81, 3.06, 25.11], [-6.48, 2.06, 25.25], [-8.88, 2.15, 25.42], [-4.23, 3.22, 25.22]], "largest_force_eV_per_A": 0.072}, "run_times": ["structure search with the learned potential PET-MAD and D3 (136 atoms): 577 s on 16 vCPUs (AMD EPYC).", "r²SCAN+rVV10 potentials and edges of a bulk crystal in our DFT code (16 atoms): 6 s on 16 vCPUs (AMD EPYC).", "HSE06 band edges of a bulk crystal in our DFT code (16 atoms): 7 s on 16 vCPUs (AMD EPYC).", "r²SCAN+rVV10 relaxation of a slab in our DFT code, 5 runs (40 to 136 atoms): 46 to 281 s each on 16 vCPUs (AMD EPYC).", "r²SCAN+rVV10 single point of a slab in our DFT code, 5 runs (40 to 136 atoms): 31 to 383 s each on 16 vCPUs (AMD EPYC, Intel Xeon)."]}